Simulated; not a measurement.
{"material": "I4/mmm MoSi₂(110) on Fm-3m K₂S(111)", "family": "metals on semiconductors and insulators", "design": {"substrate": "K2S", "film": "MoSi2", "fit": 1}, "method": "One abrupt interface between two stoichiometric slabs in vacuum, at 0 K, with the film strained to the substrate. Indices are on the axes of each space group's standard setting. Each crystal was relaxed beforehand in r²SCAN+rVV10 in VASP. The learned potential PET-MAD ranked its faces and endings, and with D3 chose the arrangement, and but for magnetic metals and some other magnets set the film's thinning and inner displacements and each slab's far face, which DFT holds as they are. r²SCAN+rVV10 in our DFT code (PAW, 480 eV, dipole correction) relaxed up to 6 Å on each side of the interface, and the same atoms of each slab alone, for up to three pairs of endings. The values are those of the pair with the highest work of separation less the cost of its two cuts, which is the potential's less what the bare slabs gain in DFT. Band edges are those of the unstrained bulk crystals in HSE06, plus any spin–orbit shift from r²SCAN in VASP, lined up by the atoms' potentials in each slab's middle, and followed to the interface along any field there.", "check_against_measurements": {"summary": "The barriers were compared with published measurements on 249 pairs, whatever face was measured and with a pair's two barriers related by its measured gap, and were 0.45 eV off for electrons and 0.53 for holes (root mean square), with the largest misses on wide gaps. Their differences between two substrates under one metal beat predicting none, though for electrons only narrowly without the gaps of over 5 eV, but those between two metals on one substrate didn't: they were 0.44 eV off against 0.38, though 70% of those measured at 0.2 eV or more had the right sign. The works were compared with those of 62 pairs, mostly from liquid drops on ceramics or glass and then raised by 28% (the median by which the solid metals' calculated surface energies exceed their liquids' measured surface tensions), and were 0.76 J/m² too high on average, most of all on nitrides, SiC and diamond, and their differences were worse than predicting none (1.04 against 0.54 J/m²). The dipole is unchecked. Where two metals' barriers were calculated to differ by 0.65 eV or more, the measured difference was typically a third of that, so a ranking of metals is the calculation's, and may not hold in real contacts. The 25 electron barriers that were calculated at 0.6 eV or less, with 1.5 eV or more for holes, were 0.5 eV too low on average. About a fifth of the library was added after this comparison: most of its magnets, ordered alloys and semimetals, every crystal of over 24 atoms, and those with Pr, Nd or a noble gas. Eleven electron barriers with those metals, seven of them Cr's, were then 0.77 eV off, or 0.43 without Cr on BN, which was 2.2 eV too low. Three more were stopped unfinished.", "properties": {"electron barrier": {"bar": "missed, with an error in a change of substrate of 0.63 eV, against a bar of 0.40 and 1.31 for predicting no change", "least_change_taken_as_resolved": "0.65 eV"}, "hole barrier": {"bar": "missed, with an error in a change of substrate of 0.80 eV, against a bar of 0.40 and 1.71 for predicting no change", "least_change_taken_as_resolved": "0.8 eV"}}, "failed": {"a barrier's change between two metals on one substrate": "an error of 0.44 eV, against a bar of 0.40 and 0.38 for predicting no change", "work of separation": "an error in a change of 1.04 J/m², against a bar of 0.45 and 0.54 for predicting no change"}}, "known_limit": "Against measurements of liquid metals on crystals with a gap, this method's works of separation did worse than predicting no change. They are those of ideal, clean faces, and can be many times the measured ones, above all on diamond, SiC and nitrides. Our DFT code often warns that a k-mesh, which is shifted off Γ, lacks the crystal's symmetry. For 107 bulk crystals with that warning, the HSE06 gaps were within 0.1 eV of VASP's. Its effect on the slabs is untested.", "warnings": ["Nothing tests how far the two crystals would react in time, or whether this interface could be grown. Other faces, endings or oxygen contents can give very different values."], "substrate": {"formula": "K2S", "space_group": "Fm-3m", "lattice_lengths_A": [7.365, 7.365, 7.365], "face": "(111)", "cells_in_the_ending": 1, "outer_planes_before_relaxing": "K, S at 1.1 Å, K at 2.1 Å", "on_the_relaxed_bare_face": "each element's outermost atom lies at a depth of 0.0 Å for K and 1.0 Å for S", "hse06_gap_eV": 3.36, "r2scan_rvv10_gap_without_spin_orbit_coupling_eV": 2.68, "spin_orbit_coupling_included": false, "bare_ionisation_energy_eV": 3.88, "bare_electron_affinity_eV": 0.52}, "film": {"formula": "MoSi2", "space_group": "I4/mmm", "lattice_lengths_A": [3.198, 3.198, 7.817], "face": "(110)", "cells_in_the_ending": 1, "outer_planes_before_relaxing": "MoSi₂, MoSi₂ at 2.3 Å", "on_the_relaxed_bare_face": "each element's outermost atom lies at a depth of 0.0 Å for Si and 0.1 Å for Mo", "note": "The lattice lengths are the unstrained crystal's, and the bare levels the strained film's.", "bare_work_function_eV": 4.17}, "fit": "4 cells of MoSi₂(110) on 3 of K₂S(111), with [1-1-1] along [1-21], in 70.5 Å² and 117 atoms; the film is strained by −0.1% and −0.3% in the plane and +0.1% along its normal", "values": {"electron_barrier_eV": 2.05, "hole_barrier_eV": 1.3, "work_of_separation_J_per_m2": 0.34, "shortest_distance_across_A": 3.19, "interface_dipole_eV": 1.6}, "standard_errors": {}, "definitions": {"electron_barrier_eV": "The substrate's conduction edge less the Fermi level.", "hole_barrier_eV": "The Fermi level less the substrate's valence edge.", "work_of_separation_J_per_m2": "The energy to part the interface into two relaxed slabs, with the film still strained.", "shortest_distance_across_A": "The shortest distance between an atom of the substrate and one of the film.", "interface_dipole_eV": "How far joining raises the film's levels against the substrate's, from where a common vacuum level puts them."}, "search": ["the learned potential PET-MAD, with D3's dispersion, relaxed 32 placings, and has a work of separation of 0.58 J/m² for this one", "K₂S ends, before relaxing and in one cell of its face, in K, S at 1.1 Å, K at 2.1 Å", "MoSi₂ ends, before relaxing and in one cell of its face, in MoSi₂, MoSi₂ at 2.3 Å"], "other_endings": [], "bonding": "shortest distance across 3.19 Å (Mo–K, the film's atom first); contacts within 1.17 times their covalent radii and 0.7 Å of both atoms' shortest: Mo–K 1.4 per nm² at 3.19 Å, Si–K 2.8 per nm² at 3.20 Å", "structure": {"cell_A": [[0.0, 9.021, 0.0], [-7.812, -4.51, 0.0], [0.0, 0.0, 48.0]], "symbols": "K S K K S K K S K K S K K S K K S K K S K K S K K S K K S K K S K K S K K S K K S K K S K Mo Si Si Mo Si Si Mo Si Si Mo Si Si Mo Si Si Mo Si Si Mo Si Si Mo Si Si Mo Si Si Mo Si Si Mo Si Si Mo Si Si Mo Si Si Mo Si Si Mo Si Si Mo Si Si Mo Si Si Mo Si Si Mo Si Si Mo Si Si Mo Si Si Mo Si Si Mo Si Si Mo Si Si", "substrate_atoms": 45, "positions_from_the_learned_potential_A": [[-2.6, 1.51, 7.35], [-5.2, 3.01, 8.4], [-7.8, -4.5, 9.48], [-5.21, 3.01, 11.6], [-7.81, 4.51, 12.64], [-2.6, 1.5, 13.7], [-7.81, 4.51, 15.83], [-2.6, 1.5, 16.89], [-5.21, 3.01, 17.96], [-2.6, 1.5, 20.08], [-5.21, 3.01, 21.15], [-7.81, 4.51, 22.23], [-5.23, 2.99, 24.4], [-5.2, -0.01, 25.35], [-2.62, 1.52, 26.36], [-5.2, -3.0, 7.35], [-7.81, -1.5, 8.4], [-2.59, 4.52, 9.48], [-0.0, 3.01, 11.6], [-2.6, 4.51, 12.64], [-5.21, -3.01, 13.7], [-2.6, 4.51, 15.83], [-5.21, 6.01, 16.89], [-7.81, -1.5, 17.96], [-5.21, 6.01, 20.08], [-7.81, -1.5, 21.15], [-2.61, 4.51, 22.21], [-0.01, 3.01, 24.37], [-0.01, 0.03, 25.35], [-5.21, -3.01, 26.36], [-7.81, 1.51, 7.35], [-2.6, -1.5, 8.4], [-5.2, 0.01, 9.48], [-2.61, -1.51, 11.6], [-5.21, -0.0, 12.64], [-0.0, 6.01, 13.7], [-5.21, -0.0, 15.83], [-7.81, 1.5, 16.89], [-2.6, 7.52, 17.96], [-7.81, 1.5, 20.08], [-2.6, 7.52, 21.15], [-5.2, -0.0, 22.22], [-2.61, -1.5, 24.4], [-2.64, 4.49, 25.32], [-0.01, 6.0, 26.34], [-2.0, 0.4, 40.57], [-3.31, 2.67, 40.65], [-0.68, 7.14, 40.65], [-3.95, -0.73, 38.38], [-1.36, -0.72, 38.42], [-2.65, 1.52, 38.42], [-2.0, 0.4, 36.16], [-3.31, 2.66, 36.16], [-0.7, 7.15, 36.16], [-3.95, -0.73, 33.91], [-1.36, -0.72, 33.91], [-2.65, 1.51, 33.91], [-2.0, 0.4, 31.69], [-3.31, 2.67, 31.66], [-0.69, 7.16, 31.65], [-3.95, -0.73, 29.48], [-1.36, -0.71, 29.36], [-2.64, 1.5, 29.49], [-2.0, 4.91, 40.57], [-3.31, -1.84, 40.65], [-0.68, 2.63, 40.65], [-3.95, 3.78, 38.38], [-1.36, 3.79, 38.42], [-2.65, 6.03, 38.42], [-2.0, 4.91, 36.16], [-3.31, -1.85, 36.16], [-0.7, 2.64, 36.16], [-3.95, 3.78, 33.92], [-1.36, 3.79, 33.91], [-2.65, 6.03, 33.91], [-2.0, 4.9, 31.69], [-3.31, -1.85, 31.63], [-0.69, 2.64, 31.63], [-3.95, 3.78, 29.49], [-1.35, 3.82, 29.36], [-2.62, 6.02, 29.36], [-5.9, -1.86, 40.57], [-7.22, 0.42, 40.65], [-4.59, 4.89, 40.65], [-0.05, 1.52, 38.38], [-5.26, -2.98, 38.42], [-6.55, -0.74, 38.42], [-5.91, -1.86, 36.16], [-7.22, 0.41, 36.16], [-4.6, 4.89, 36.16], [-0.05, 1.52, 33.91], [-5.26, -2.98, 33.91], [-6.55, -0.74, 33.92], [-5.9, -1.86, 31.69], [-7.21, 0.4, 31.66], [-4.59, 4.89, 31.66], [-0.04, 1.52, 29.48], [-5.27, -2.97, 29.49], [-6.55, -0.75, 29.37], [-5.9, 2.65, 40.57], [-7.22, -4.09, 40.65], [-4.59, 0.38, 40.65], [-0.05, 6.03, 38.38], [-5.26, 1.53, 38.42], [-6.55, 3.77, 38.42], [-5.91, 2.65, 36.16], [-7.22, -4.1, 36.16], [-4.6, 0.38, 36.16], [-0.05, 6.03, 33.92], [-5.26, 1.53, 33.91], [-6.55, 3.77, 33.91], [-5.9, 2.65, 31.69], [-7.21, -4.11, 31.63], [-4.6, 0.39, 31.63], [-0.04, 6.04, 29.54], [-5.28, 1.56, 29.34], [-6.54, 3.74, 29.35]], "relaxed_positions_A": [[-2.6, 1.51, 7.35], [-5.2, 3.01, 8.4], [-7.8, -4.5, 9.48], [-5.21, 3.01, 11.6], [-7.81, 4.51, 12.64], [-2.6, 1.5, 13.7], [-7.81, 4.51, 15.83], [-2.6, 1.5, 16.89], [-5.21, 3.01, 17.96], [-2.6, 1.5, 20.08], [-5.21, 3.01, 21.15], [-7.81, 4.52, 22.2], [-5.23, 3.0, 24.35], [-5.2, -0.01, 25.38], [-2.62, 1.52, 26.28], [-5.2, -3.0, 7.35], [-7.81, -1.5, 8.4], [-2.59, 4.52, 9.48], [-0.0, 3.01, 11.6], [-2.6, 4.51, 12.64], [-5.21, -3.01, 13.7], [-2.6, 4.51, 15.83], [-5.21, 6.01, 16.89], [-7.81, -1.5, 17.96], [-5.21, 6.01, 20.08], [-7.81, -1.5, 21.15], [-2.61, 4.51, 22.18], [-0.01, 3.02, 24.34], [-0.01, 0.02, 25.38], [-5.21, -3.01, 26.28], [-7.81, 1.51, 7.35], [-2.6, -1.5, 8.4], [-5.2, 0.01, 9.48], [-2.61, -1.51, 11.6], [-5.21, 0.0, 12.64], [0.0, 6.01, 13.7], [-5.21, 0.0, 15.83], [-7.81, 1.5, 16.89], [-2.6, 7.52, 17.96], [-7.81, 1.5, 20.08], [-2.6, 7.52, 21.15], [-5.2, -0.0, 22.2], [-2.61, -1.51, 24.34], [-2.63, 4.5, 25.32], [-0.02, 6.01, 26.34], [-1.99, 0.4, 40.6], [-3.31, 2.67, 40.68], [-0.68, 7.15, 40.68], [-3.95, -0.73, 38.41], [-1.35, -0.72, 38.45], [-2.64, 1.52, 38.45], [-2.0, 0.4, 36.19], [-3.31, 2.66, 36.19], [-0.69, 7.15, 36.19], [-3.95, -0.73, 33.93], [-1.35, -0.72, 33.93], [-2.65, 1.52, 33.93], [-2.0, 0.4, 31.69], [-3.31, 2.67, 31.65], [-0.69, 7.15, 31.66], [-3.95, -0.73, 29.48], [-1.36, -0.69, 29.4], [-2.64, 1.49, 29.48], [-1.99, 4.91, 40.6], [-3.31, -1.84, 40.68], [-0.68, 2.64, 40.68], [-3.95, 3.78, 38.41], [-1.35, 3.79, 38.45], [-2.64, 6.03, 38.45], [-2.0, 4.91, 36.19], [-3.31, -1.85, 36.19], [-0.69, 2.64, 36.19], [-3.95, 3.78, 33.93], [-1.35, 3.79, 33.92], [-2.65, 6.03, 33.92], [-2.0, 4.9, 31.69], [-3.31, -1.84, 31.64], [-0.69, 2.64, 31.64], [-3.94, 3.78, 29.48], [-1.35, 3.83, 29.39], [-2.62, 6.0, 29.39], [-5.9, -1.86, 40.6], [-7.21, 0.42, 40.68], [-4.59, 4.89, 40.68], [-0.04, 1.52, 38.41], [-5.26, -2.98, 38.45], [-6.55, -0.74, 38.45], [-5.9, -1.86, 36.19], [-7.21, 0.41, 36.19], [-4.6, 4.9, 36.19], [-0.05, 1.52, 33.93], [-5.26, -2.98, 33.93], [-6.55, -0.74, 33.93], [-5.91, -1.86, 31.69], [-7.21, 0.41, 31.65], [-4.59, 4.89, 31.65], [-0.04, 1.52, 29.48], [-5.26, -2.95, 29.48], [-6.55, -0.77, 29.4], [-5.9, 2.65, 40.6], [-7.21, -4.09, 40.68], [-4.59, 0.38, 40.68], [-0.04, 6.04, 38.41], [-5.26, 1.54, 38.45], [-6.55, 3.77, 38.45], [-5.9, 2.65, 36.19], [-7.21, -4.1, 36.19], [-4.6, 0.39, 36.19], [-0.04, 6.04, 33.93], [-5.26, 1.53, 33.92], [-6.55, 3.77, 33.92], [-5.9, 2.66, 31.68], [-7.22, -4.1, 31.64], [-4.6, 0.38, 31.63], [-0.05, 6.03, 29.54], [-5.28, 1.57, 29.36], [-6.55, 3.72, 29.37]], "largest_force_eV_per_A": 0.024}, "run_times": ["structure search with the learned potential PET-MAD and D3 (117 atoms): 164 s on 16 vCPUs (AMD EPYC).", "r²SCAN+rVV10 potentials and edges of a bulk crystal in our DFT code (3 atoms): 11 s on 16 vCPUs (AMD EPYC).", "HSE06 band edges of a bulk crystal in our DFT code (3 atoms): 8 s on 16 vCPUs (AMD EPYC).", "r²SCAN+rVV10 relaxation of a slab in our DFT code, 3 runs (45 to 117 atoms): 33 to 186 s each on 16 vCPUs (Intel Xeon).", "r²SCAN+rVV10 single point of a slab in our DFT code, 3 runs (45 to 117 atoms): 53 to 251 s each on 16 vCPUs (Intel Xeon)."]}